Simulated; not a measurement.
{"property": "nucleation of a metal on a surface: a small cluster, flat against heaped", "metal": "Mo", "atoms": 2, "substrate": "β-Si₃N₄(10-10) with 4.5 NH₂ and 4.5 NH per nm²", "series": ["Mo clusters on β-Si₃N₄(10-10) with 4.5 NH₂ and 4.5 NH per nm², by the number of atoms", "Clusters of 2 atoms on β-Si₃N₄(10-10) with 4.5 NH₂ and 4.5 NH per nm², by the metal", "Clusters of 2 Mo atoms, by the substrate"], "slab": "The slab was cut from the bulk crystal, with six planes of Si. Its lowest layers are held at the bulk's places, and their cut bonds are capped with H. Its top was annealed with the learned potential PET-MAD-S 1.6, and r²SCAN+rVV10 then chose among several forms. Its cell has 120 atoms.", "method": "Plane-wave PAW DFT, with a dipole correction, a 2×2 k-mesh and 0.03 eV of Gaussian smearing, from which the energies are extrapolated to none. r²SCAN+rVV10 (cutoff 510 eV) chose the structures. PBEsol (510 eV) and rev-vdW-DF2 (510 eV) relaxed those again wherever they give a value, with no wider search. All are on r²SCAN+rVV10's lattice. HSE06+D3(BJ) (510 eV) gives single points on r²SCAN+rVV10's structures. In the DFT code each final energy had a search for lower electronic states with collinear spins, which doesn't try every magnetic order. There is no spin–orbit, zero-point or thermal term, and no vibrations were calculated. The free atom is in each method's lowest state, which needn't be the real atom's.", "search": "The learned potentials PET-MAD-S v1.6.0 and PET-OMat-S v1.0.0 (with D3) and a third one relaxed 406 random, grown and altered starts, some of them as deep as the lone adatom, and any that split or came within 4.3 Å of its periodic image was dropped. r²SCAN+rVV10 at 450 eV on a 1×1 k-mesh shifted off Γ began to relax 28 of their low structures, and went on with 8, of which 3 had the full settings. A potential also chose some of the relaxations' steps, but every structure here ends on DFT's own forces (at most 0.06 eV/Å, or 0.08 in the other relaxed methods).", "definitions": "A cluster is heaped if an atom sits on top of others, or stands over 1.2 Å above one and clearly further from the slab, so an upright one counts. Any other is called flat, and can be tilted, puckered or even three-dimensional. Either may be a saddle. One under which a bond of the slab has parted counts apart, as reacted. Reactions, alloying and defects weren't searched for. But for their difference, the energies are of the lower of flat and heaped, and a positive binding is a gain.", "known_errors": "This method missed our own marks against measurements. In r²SCAN+rVV10, dimers' binding on metals had a median error of 47% (0.09 eV; always guessing the measured median gives 34%), too strong in 6 of 14, with the right sign in 10 of 11 changes over 0.1 eV. Lone atoms' binding, nearly all on metals, had a median error of 26% (0.53 eV; always guessing the measured median gives 15%), too strong in 21 of 26, with the right sign in 48 of 62 changes over 0.1 eV. Whether the flat cluster of six is the lower gave the observed wetting in 50 of 59 pairs, and wrongly said 'wets' in 9 and 'does not wet' in 0, while guessing that metals alone are wetted gets 50. No nitride, silica or passivated face was among these. A search of twice the effort from another seed, on 25 random pairs of this sort, ended over 0.1 eV lower for 8 of 129 structures and as much higher for 1 (by at most 1.2 eV, or 11% of that one's binding against free atoms). It found 6 forms that the first hadn't, and missed 3. With a denser mesh (and a metal one layer thicker) or a wider sheet, the binding per atom of 12 clusters of four against free atoms moved by at most 0.09 eV (2%). Heaped less flat moved by at most 0.11 eV (10% of its mean size), but for one case whose new search missed the lowest heap, by 2.0 eV.", "doubts": ["Some of these results are doubtful; see the notes after them."], "note": "Its flat form's atoms differ in height by 1.4 Å, so that form isn't a level layer.", "energies_eV": {"heaped less flat, for the whole cluster (positive if flat is lower)": {"r²SCAN+rVV10": -0.08, "PBEsol": -0.05, "rev-vdW-DF2": -0.14, "HSE06+D3(BJ)": -0.16}, "binding per atom, against lone adatoms": {"r²SCAN+rVV10": 1.43, "PBEsol": 2.5, "rev-vdW-DF2": 2.35, "HSE06+D3(BJ)": 1.37}, "binding of the last atom, against a lone adatom": {"r²SCAN+rVV10": 2.85, "PBEsol": 5.0, "rev-vdW-DF2": 4.7, "HSE06+D3(BJ)": 2.74}, "energy per atom over the bulk metal": {"r²SCAN+rVV10": 3.83, "PBEsol": 3.92, "rev-vdW-DF2": 3.68}, "binding per atom, against free atoms": {"r²SCAN+rVV10": 2.16, "PBEsol": 3.2, "rev-vdW-DF2": 3.08, "HSE06+D3(BJ)": 2.27}}, "agreement_on_the_sign": {"heaped less flat, for the whole cluster (positive if flat is lower)": "too close to tell, as a value is within 0.05 eV of zero", "binding per atom, against lone adatoms": "all 4 methods agree"}, "structures_in_r²SCAN+rVV10": {"surface_cell_ang": [[11.56, 0.0], [-1.57, 11.45]], "flat": {"shape": "a line", "raised_atoms": 0, "distances_between_neighbours_ang": [2.02], "each_atom's_nearest_in_the_slab_ang": ["N 2.38, N 2.41, H 2.63, H 2.67", "N 2.43"], "heights_over_the_clean_slab's_highest_atom_but_H_ang": [-0.34, 1.1], "largest_move_of_a_slab_atom_but_H_ang": 0.32, "bader_charge_e": 0.09, "atoms'_Hirshfeld_moments_muB": [-2.0, 2.2], "moment_of_the_cell_muB": 0.0, "highest_filled_and_lowest_empty_level_on_the_mesh_from_the_vacuum_eV": [-3.11, -1.88], "binding_within_the_cluster_lifted_off_and_frozen_eV": 2.58, "binding_of_that_frozen_cluster_to_the_slab_eV": 1.66, "distance_to_its_periodic_image_ang": 10.7, "atoms_from_its_middle_ang": ["Mo 0.50 0.50 -0.72", "Mo -0.50 -0.50 0.72"], "nearest_slab_atoms_ang": ["N -0.57 1.47 -2.61", "N 1.64 -0.47 -2.61", "N -1.84 -2.24 -0.33", "H -1.25 1.96 -2.02", "H 2.23 -1.06 -2.02", "H 2.21 2.56 -0.06", "H -2.78 -2.07 0.03", "H -1.47 -3.13 0.02", "H -3.32 -0.03 0.14", "H 0.59 -3.36 0.12", "N 2.11 2.33 -2.84", "Si 0.49 2.68 -3.29", "Si 2.68 0.76 -3.29"]}, "heaped": {"shape": "a line", "raised_atoms": 1, "distances_between_neighbours_ang": [2.0], "each_atom's_nearest_in_the_slab_ang": ["H 2.73", "N 2.44, N 2.48, N 2.61, H 2.62"], "heights_over_the_clean_slab's_highest_atom_but_H_ang": [1.44, -0.27], "largest_move_of_a_slab_atom_but_H_ang": 0.67, "bader_charge_e": 0.07, "atoms'_Hirshfeld_moments_muB": [1.9, -1.7], "moment_of_the_cell_muB": 0.0, "highest_filled_and_lowest_empty_level_on_the_mesh_from_the_vacuum_eV": [-3.34, -1.73], "binding_within_the_cluster_lifted_off_and_frozen_eV": 2.59, "binding_of_that_frozen_cluster_to_the_slab_eV": 1.73, "distance_to_its_periodic_image_ang": 10.8, "atoms_from_its_middle_ang": ["Mo 0.15 0.50 0.86", "Mo -0.15 -0.50 -0.86"], "nearest_slab_atoms_ang": ["N -0.67 0.86 -2.81", "N -1.63 -2.47 -0.65", "N 1.52 -1.03 -2.79", "H -1.34 1.38 -2.23", "H 2.05 2.05 -0.32", "H 2.09 -1.61 -2.18", "H -2.48 -2.19 -0.16", "H -1.19 -3.26 -0.18", "Si -1.88 -2.75 -2.34", "N -2.52 -1.23 -2.90", "H -3.42 -0.45 -0.13", "Si -1.58 -0.18 -3.88", "N -0.29 -3.17 -2.89", "H 0.43 3.69 -0.28"]}}, "states_in_HSE06+D3(BJ)": {"flat": {"moment_of_the_cell_muB": 0.0, "highest_filled_and_lowest_empty_level_on_the_mesh_from_the_vacuum_eV": [-3.19, -1.74]}, "heaped": {"moment_of_the_cell_muB": 0.0, "highest_filled_and_lowest_empty_level_on_the_mesh_from_the_vacuum_eV": [-3.39, -1.59]}, "clean slab": {"band_edges_from_the_vacuum_on_a_2x2_mesh_through_Gamma_eV": [-5.44, -0.76]}, "D3's_part_of_heaped_less_flat_which_can_jump_with_coordination_eV": 0.04}, "lone_adatom": {"binding_against_the_free_atom_eV": {"r²SCAN+rVV10": 0.73, "PBEsol": 0.69, "rev-vdW-DF2": 0.73, "HSE06+D3(BJ)": 0.9}, "in_r²SCAN+rVV10": {"each_atom's_nearest_in_the_slab_ang": ["N 2.50, N 2.50, H 2.70, H 2.73, H 2.86"], "heights_over_the_clean_slab's_highest_atom_but_H_ang": [-0.22], "largest_move_of_a_slab_atom_but_H_ang": 0.08, "bader_charge_e": 0.06, "atoms'_Hirshfeld_moments_muB": [5.3], "moment_of_the_cell_muB": 6.0, "highest_filled_and_lowest_empty_level_on_the_mesh_from_the_vacuum_eV": [-3.02, -1.54]}}, "free_atom's_unpaired_electrons": {"r²SCAN+rVV10": 6.0, "PBEsol": 6.0, "rev-vdW-DF2": 6.0, "HSE06+D3(BJ)": 6.0}, "bulk_metal_cohesive_energy_eV": {"r²SCAN+rVV10": 5.99, "PBEsol": 7.12, "rev-vdW-DF2": 6.76}, "clean_slab_in_r²SCAN+rVV10": {"band_edges_from_the_vacuum_on_a_2x2_mesh_through_Gamma_eV": [-4.8, -0.71]}, "notes_on_the_results": {"doubts": ["Under the lone adatom, a slab atom over 4.5 Å away moved by 0.9 Å, so its energy may include a change of the surface itself.", "Under the flat cluster, a slab atom over 4.5 Å away moved by 1.4 Å, so its energy may include a change of the surface itself.", "Under the heaped cluster, a slab atom over 4.5 Å away moved by 1.3 Å, so its energy may include a change of the surface itself.", "With 1 Mo a reacted structure lies lower in r²SCAN+rVV10, so the intact ones that the energies use are only metastable."]}, "run_times": ["relaxations with a learned potential, and not DFT, 6 runs (121 to 122 atoms): 1 to 20 s each on one shared H100.", "search for a cluster's structures on the learned potential PET-MAD-S v1.6.0, 2 runs (121 to 122 atoms): 751 to 1,562 s each on 8 vCPUs (AMD EPYC).", "search for a cluster's structures on the learned potential PET-OMat-S v1.0.0, 2 runs (121 to 122 atoms): 783 to 936 s each on 8 vCPUs (AMD EPYC, Intel Xeon).", "r²SCAN+rVV10 points of a first look at a cluster, in the DFT code, 13 runs (121 to 122 atoms): 118 to 340 s each on 8 vCPUs (AMD EPYC, Intel Xeon).", "r²SCAN+rVV10 points of a first look at a cluster (first steps chosen on PET-MAD-S v1.6.0, corrected to them), in the DFT code, 10 runs (121 to 122 atoms): 117 to 387 s each on 8 vCPUs (AMD EPYC, Intel Xeon).", "r²SCAN+rVV10 points of a first look at a cluster (first steps chosen on PET-OMat-S v1.0.0, corrected to them), in the DFT code, 8 runs (121 to 122 atoms): 192 to 474 s each on 8 vCPUs (AMD EPYC, Intel Xeon).", "r²SCAN+rVV10 points that relax a cluster (first steps chosen on PET-MAD-S v1.6.0, corrected to them), in the DFT code, 2 runs (121 to 122 atoms): 88 to 266 s each on 8 vCPUs (Intel Xeon).", "r²SCAN+rVV10 points that relax a cluster, in the DFT code, 8 runs (121 to 122 atoms): 146 to 522 s each on 8 vCPUs (AMD EPYC, Intel Xeon).", "r²SCAN+rVV10 points that relax a cluster (first steps chosen on PET-OMat-S v1.0.0, corrected to them), in the DFT code, 2 runs (121 to 122 atoms): 296 to 310 s each on 8 vCPUs (AMD EPYC).", "r²SCAN+rVV10 points that relax a cluster, with the search for lower states (first steps chosen on PET-MAD-S v1.6.0, corrected to them), in the DFT code, 2 runs (121 to 122 atoms): 278 to 597 s each on 16 vCPUs (AMD EPYC).", "r²SCAN+rVV10 points that relax a cluster, with the search for lower states, in the DFT code, 3 runs (121 to 122 atoms): 287 to 458 s each on 16 vCPUs (AMD EPYC, Intel Xeon).", "search for a cluster's structures at the lone adatom's depth, on the learned potential PET-MAD-S v1.6.0, 3 runs (122 atoms): 235 to 419 s each on 16 vCPUs (AMD EPYC, Intel Xeon).", "search for a cluster's structures at the lone adatom's depth, on the learned potential PET-OMat-S v1.0.0, 3 runs (122 atoms): 238 to 334 s each on 16 vCPUs (AMD EPYC, Intel Xeon).", "r²SCAN+rVV10 points of a first look at a cluster (first steps chosen on PET-MAD-S v1.6.0, corrected to them), in the DFT code, 2 runs (122 atoms): 27 to 42 s each on one H100.", "r²SCAN+rVV10 points of a first look at a cluster (first steps chosen on PET-OMat-S v1.0.0, corrected to them), in the DFT code, 3 runs (122 atoms): 33 to 76 s each on one H100.", "PBEsol points that relax a cluster, with the search for lower states (first steps chosen on PET-MAD-S v1.6.0, corrected to them), in the DFT code (122 atoms): 251 s on 16 vCPUs (AMD EPYC).", "rev-vdW-DF2 points that relax a cluster, with the search for lower states (first steps chosen on PET-MAD-S v1.6.0, corrected to them), in the DFT code (122 atoms): 403 s on 16 vCPUs (Intel Xeon).", "HSE06+D3(BJ) single point of a cluster on its slab, with the search for lower states, in the DFT code, 3 runs (121 to 122 atoms): 34 to 48 s each on one H200.", "r²SCAN+rVV10 single points of a cluster lifted off its slab, with the search for lower states, in the DFT code, 2 runs (2 atoms): 44 to 187 s each on 8 vCPUs (AMD EPYC, Intel Xeon).", "PBEsol points that relax a cluster, with the search for lower states, in the DFT code, 2 runs (121 to 122 atoms): 216 to 419 s each on 16 vCPUs (AMD EPYC, Intel Xeon).", "rev-vdW-DF2 points that relax a cluster, with the search for lower states, in the DFT code, 2 runs (121 to 122 atoms): 219 to 595 s each on 16 vCPUs (AMD EPYC, Intel Xeon).", "r²SCAN+rVV10 relaxation of a clean slab (120 atoms): 208 s on 16 vCPUs (Intel Xeon).", "test of whether clusters break a slab's bonds, on the learned potential PET-MAD-S v1.6.0 (124 atoms): 531 s on 4 vCPUs (AMD EPYC).", "test of whether clusters break a slab's bonds, on the learned potential PET-OMat-S v1.0.0 (124 atoms): 698 s on 4 vCPUs (AMD EPYC).", "drawing of a cluster's random starts, 14 runs (121 to 126 atoms): 1 to 4 s each on 4 vCPUs (AMD EPYC, Intel Xeon).", "r²SCAN+rVV10 points that relax a cluster, with the search for lower states (first steps chosen on PET-OMat-S v1.0.0, corrected to them), in the DFT code (121 atoms): 377 s on 16 vCPUs (AMD EPYC).", "PBEsol relaxation of a clean slab, 2 runs (120 atoms): 81 to 234 s each on 16 vCPUs (Intel Xeon).", "rev-vdW-DF2 relaxation of a clean slab, 2 runs (120 atoms): 147 to 148 s each on 16 vCPUs (AMD EPYC, Intel Xeon).", "r²SCAN+rVV10 single point of a clean slab, with the search for lower states, in the DFT code (120 atoms): 169 s on 16 vCPUs (Intel Xeon).", "r²SCAN+rVV10 states of a free atom in the DFT code (1 atoms): 32 s on 8 vCPUs (AMD EPYC).", "r²SCAN+rVV10 relaxation of a bulk metal in the DFT code (1 atoms): 11 s on 8 vCPUs (AMD EPYC).", "r²SCAN+rVV10 single point of a clean slab, for its band edges, in the DFT code (120 atoms): 8 s on one H200.", "PBEsol single point of a clean slab, with the search for lower states, in the DFT code (120 atoms): 57 s on 16 vCPUs (AMD EPYC).", "PBEsol states of a free atom in the DFT code (1 atoms): 13 s on 8 vCPUs (AMD EPYC).", "PBEsol relaxation of a bulk metal in the DFT code (1 atoms): 8 s on 8 vCPUs (AMD EPYC).", "rev-vdW-DF2 single point of a clean slab, with the search for lower states, in the DFT code (120 atoms): 72 s on 16 vCPUs (AMD EPYC).", "rev-vdW-DF2 states of a free atom in the DFT code (1 atoms): 24 s on 8 vCPUs (AMD EPYC).", "rev-vdW-DF2 relaxation of a bulk metal in the DFT code (1 atoms): 8 s on 8 vCPUs (AMD EPYC).", "HSE06+D3(BJ) single point of a clean slab, with the search for lower states, in the DFT code (120 atoms): 41 s on one H200.", "HSE06+D3(BJ) states of a free atom in the DFT code (1 atoms): 25 s on 8 vCPUs (AMD EPYC).", "HSE06+D3(BJ) single point of a clean slab, for its band edges, in the DFT code (120 atoms): 10 s on one H200."]}